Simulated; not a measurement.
{"formula": "Lu3BiO3", "space_group": "C2/m", "property": "Seebeck coefficient against doping and temperature", "of": {"carriers": "electrons"}, "method": {"name": "Boltzmann equation at a constant relaxation time, on HSE06's bands with spin–orbit coupling, as our own script fitted them to its levels and r²SCAN's", "program": "The DFT code and BoltzTraP2 26.3.1", "known_error": "In our tests on 16 doped crystals with gaps under 1 eV in r²SCAN, it missed 66 measured coefficients by 20 μV/K in the median, and nine in ten by under 70. Our checks add no k-points between the lines that a note describes, so a value can occasionally be off by several times what they show, above all where many bands cross near an edge, as in a supercell."}, "notes": ["The undoped values hang on the gap, and the coefficient above all on the assumption that electrons and holes have the same relaxation time. At 300 K they hold only for a perfect crystal, since a real one's defects can outnumber so few carriers.", "Each mass is that of one parabolic band with as many electrons and the same conductivity or Seebeck coefficient. Those are of the electrons alone, and count the undoped crystal's own among them.", "While one sign of carrier conducts, the coefficient depends on how the relaxation time changes with energy, and not on its length. The second set of values has scattering in proportion to the density of states, which in doped crystals missed measurements by more, nearly always falling short, and sometimes had the wrong sign.", "The highest power factor is sought among the dopings of 10¹⁷ to 10²¹ per cm³ that give the coefficient the carriers' own sign, and leave the Fermi level within 0.5 eV of the gap.", "Doping only moves the Fermi level in the static crystal's bands, which is crude at 10²¹ per cm³. Phonon drag and polarons are left out, and whether the crystal can be so doped or so heated isn't calculated."], "caution": "Some of these results are doubtful; see the notes after them.", "structure": {"cell": {"a": 12.823, "b": 3.799, "c": 11.508, "beta": 118.26}, "sites": [["Lu", "4i", 0.1221, 0, 0.4412], ["Lu", "4i", 0.129, 0, 0.9038], ["Lu", "4i", 0.3454, 0, 0.7956], ["Bi", "4i", 0.3824, 0, 0.3198], ["O", "4i", 0.0618, 0, 0.1873], ["O", "4i", 0.3109, 0, 0.5927], ["O", "4i", 0.3372, 0, 0.9855]], "relaxed_in": "r²SCAN", "starting_structure": "a guess, made by putting other elements into another crystal's structure, and relaxing or resizing it with learned potentials"}, "values": {"net_doping_per_cm3": [1e+18, 1e+19, 1e+20, 1e+21], "seebeck_coefficient_microvolt_per_K": {"300 K": [-685, -488, -290, -96], "600 K": [401, -104, -332, -138], "900 K": [314, 293, -137, -160]}, "seebeck_coefficient_with_scattering_by_density_of_states_microvolt_per_K": {"300 K": [-678, -495, -301, -139], "600 K": [472, 311, -352, -190], "900 K": [341, 347, 84, -200]}, "seebeck_coefficient_by_axis_microvolt_per_K": {"best conducting": {"300 K": [-659, -460, -261, -124], "600 K": [449, 22, -355, -158], "900 K": [338, 327, -80, -172]}, "second": {"300 K": [-717, -523, -324, -53], "600 K": [-170, -442, -296, -90], "900 K": [-75, -155, -297, -120]}, "third": {"300 K": [-647, -450, -254, -89], "600 K": [null, -333, -332, -148], "900 K": [null, null, -305, -195]}}, "conductivity_over_relaxation_time_1e18_per_ohm_m_s": {"300 K": [0.0093, 0.093, 0.93, 8.6], "600 K": [0.22, 0.14, 0.88, 8.5], "900 K": [1.9, 1.5, 1.2, 8.6]}, "conductivity_over_relaxation_time_by_axis_1e18_per_ohm_m_s": {"best conducting": {"300 K": [0.014, 0.14, 1.4, 15], "600 K": [0.6, 0.31, 1.6, 17], "900 K": [5.2, 4.2, 2.6, 18]}, "second": {"300 K": [0.013, 0.13, 1.3, 9.5], "600 K": [0.046, 0.11, 0.96, 7.3], "900 K": [0.27, 0.28, 0.82, 6.3]}, "third": {"300 K": [0.0013, 0.013, 0.12, 0.87], "600 K": [null, 0.013, 0.1, 0.92], "900 K": [null, null, 0.12, 1.1]}}, "undoped_seebeck_coefficient_microvolt_per_K": {"300 K": 754, "600 K": 426, "900 K": 316}, "undoped_seebeck_coefficient_with_scattering_by_density_of_states_microvolt_per_K": {"300 K": 850, "600 K": 463, "900 K": 340}, "undoped_seebeck_coefficient_by_axis_microvolt_per_K": {"best conducting": {"300 K": 835, "600 K": 461, "900 K": 338}, "second": {"300 K": -100, "600 K": -70, "900 K": -65}, "third": {"300 K": null, "600 K": null, "900 K": null}}, "undoped_conductivity_over_relaxation_time_1e18_per_ohm_m_s": {"300 K": 0.001, "600 K": 0.26, "900 K": 1.9}, "undoped_conductivity_over_relaxation_time_by_axis_1e18_per_ohm_m_s": {"best conducting": {"300 K": 0.0027, "600 K": 0.72, "900 K": 5.3}, "second": {"300 K": 0.00024, "600 K": 0.045, "900 K": 0.27}, "third": {"300 K": null, "600 K": null, "900 K": null}}, "undoped_carriers_of_each_sign_per_cm3": {"300 K": 8600000000000000.0, "600 K": 2.3e+18, "900 K": 1.8e+19}, "fermi_level_above_the_conduction_band_bottom_eV": {"300 K": [-0.15, -0.09, -0.03, 0.06], "600 K": [-0.29, -0.22, -0.1, 0.05], "900 K": [-0.32, -0.3, -0.18, 0.04]}, "conductivity_mass_in_electron_masses": {"300 K": [3.0, 3.0, 3.0, 3.3], "600 K": [3.2, 3.2, 3.2, 3.3], "900 K": [3.3, 3.3, 3.3, 3.3]}, "seebeck_mass_in_electron_masses": {"300 K": [4.5, 4.5, 4.4, 3.4], "600 K": [3.3, 3.3, 3.2, 2.7], "900 K": [2.7, 2.7, 2.6, 2.3]}, "highest_power_factor_over_relaxation_time_1e10_W_per_m_K2_s": {"300 K": 11, "600 K": 17, "900 K": 22}, "doping_at_that_power_factor_per_cm3": {"300 K": 4e+20, "600 K": 6e+20, "900 K": 9e+20}, "seebeck_coefficient_at_that_power_factor_microvolt_per_K": {"300 K": -176, "600 K": -179, "900 K": -170}, "gap_of_these_bands_eV": 0.48}, "ground_state": {"method": "r²SCAN", "program": "dft", "energy_above_hull_meV_per_atom": 45, "magnetic_order": "none"}, "notes_on_the_results": {"notes": ["The bands are r²SCAN's, corrected by a fit to HSE06's own levels at 41 k-points. Near the edges the fit misses a point that is left out of it by about 4 meV, on average.", "The bands have a gap of 0.48 eV, against a gap of 0.27 eV in r²SCAN with spin–orbit coupling. HSE06 was made self-consistent on a thin k-mesh, which can widen a narrow gap by about 0.05 eV.", "Within 0.3 eV of their bottom, the conduction bands have minima at the zone-boundary point k = (0.5, 0.5, −0.5) (2 valleys) and at Γ (one valley, 0.25 eV higher). Here k is in the reciprocal axes of the conventional cell. Valleys with a barrier of under 15 meV between them count as one. Where two bands cross, the interpolation can make the crossing look like a valley.", "The sums count the calculated bands' states within 1.2 eV of the band edges, with BoltzTraP2's limit on the Fermi function's argument (fd._FD_XMAX) set to 60. For the second set, our script finds the mean squared velocity at each energy in bins of 0.005 meV, on up to eight randomly shifted k-meshes.", "BoltzTraP2 interpolated the bands from 1,864 k-points that symmetry leaves distinct, and misses further points near the edges by about 1 meV. The crystal's lattice planes lie up to 10.1 Å apart, so each k-point near a band edge was put on a line of 16 across the zone, at right angles to those planes. As a check, the sums were repeated with lines of half as many, and with a Fourier series that is smoother from one line to the next, each time with other random shifts. That changes the given tables of Seebeck coefficients and conductivities by 2% or less, with a coefficient's size taken as at least 86 μV/K and at most 500. The values along an axis are null wherever it conducts under 2% as well as the best, since the fit's errors of a few meV can exceed the bands' own dispersion along it.", "The undoped crystal's own electrons and holes change the coefficient by 10 μV/K or more up to 10¹⁹ per cm³ at 600 K and up to 10²⁰ at 900 K, and the second set's often at heavier doping and lower temperature too. Those values, of which some even have their sign reversed, hang on the gap, and on giving electrons and holes the same relaxation time.", "The values without an axis are for grains of all orientations side by side. In so low a symmetry the axes are the conductivity's principal ones, which are found anew at each doping and temperature. It can conduct under 5% as well along the third as it does at best, so the coefficient there is of little use, and a few carriers of the other sign can set it.", "The remaining notes are on the crystal's structure and ground state.", "In r²SCAN, a gap as narrow as this crystal's is often half the real one, or less."]}, "run_times": {"this_property": ["r²SCAN+SOC single point with band energies, 16 runs (14 atoms, 108 k-points): from 28 s (bands at 11 k-points) to 61 s (bands at 63 k-points) on 16 vCPUs, summing to 12 min.", "Gaussian-process model of a hybrid's correction to the bands, 3 runs: 1 to 2 s each on 4 vCPUs (Intel Xeon), summing to 5 s.", "HSE06+SOC single point with band energies, 5 runs (14 atoms, 24 k-points, bands at 6 k-points, light settings): 73 s to 2.9 min each on 32 vCPUs, summing to 8.0 min.", "r²SCAN+SOC single point with band energies, 17 runs (14 atoms, 108 k-points): from 46 s (bands at 68 k-points) to 3.2 min (bands at 69 k-points) on 16 vCPUs (Intel Xeon), summing to 30 min.", "BoltzTraP2, band interpolation and Boltzmann transport (14 atoms, 6 bands, 1,864 irreducible k-points): 2.5 min on 16 vCPUs (AMD EPYC).", "BoltzTraP2, band interpolation and Boltzmann transport, 2 runs (14 atoms, 6 bands): 46 s (1,864 irreducible k-points) and 57 s (1,190 irreducible k-points) on 4 vCPUs (AMD EPYC).", "BoltzTraP2, band interpolation and search for valleys (14 atoms, 6 bands, 708 irreducible k-points): 31 s on 4 vCPUs (AMD EPYC).", "Together these used 16 vCPU-hours."]}}